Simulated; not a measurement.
{"formula": "Y5Ge3S", "space_group": "P6_3/mcm", "property": "orbital make-up of the electronic states", "method": {"name": "r²SCAN, with Löwdin's projections of the states", "program": "our DFT code", "known_error": "In our tests on 61 crystals, our DFT code and VASP agreed within 0.05 eV on a centre and 1 point on a share nine times in ten, but another choice of orbitals often changes a share by 10 to 60% of itself, and typically moves a centre by 0.1 eV, or by 0.3 for an early metal's d and 0.7 for a metal's p."}, "notes": ["Our DFT code projects the states on free atoms' orbitals, made orthogonal by Löwdin's method, and our own script averages over energy, so counts and shares are approximate.", "A shell's centre is the mean energy of the middle 80% of its filled states, over all its element's atoms, and its marks are the means around their 10% and 90% points. Its count includes its share of the bonds, so a formally empty shell has one too.", "Energies are from the Fermi level, and states are counted down to −17 eV. A shell may have gaps between its marks, so its centre is a mean and needn't be a level. Weight in a distant band can pull a mark far out, and the centre too.", "Densities of states are of both spins, and are converged to about 5%, except beside narrow peaks and in dips. Those at the Fermi level are averaged over about 0.1 eV, so beside a steep edge they take in its tail.", "The rest of the states lies in shells that aren't named, such as most elements' outer s, or in no orbital, as between the atoms. Most metals' empty p shells aren't projected on, so their neighbours' counts and shares take in part of that weight.", "The d shell of Y is wide enough to take in part of the neighbours' states, so its weight in the filled states and at the Fermi level can be too high."], "caution": "The crystal's structure or ground state is in some doubt; see the notes after the results.", "values": {"filled_shells": {"Y 4d": {"electrons_per_atom": 2.0, "centre_eV": -2.66, "lower_mark_eV": null, "upper_mark_eV": -0.6}, "Ge 4s": {"electrons_per_atom": 1.4, "centre_eV": -8.42, "lower_mark_eV": -9.0, "upper_mark_eV": -6.9}, "Ge 4p": {"electrons_per_atom": 3.2, "centre_eV": -2.15, "lower_mark_eV": -3.6, "upper_mark_eV": -1.1}, "S 3p": {"electrons_per_atom": 4.6, "centre_eV": -4.96, "lower_mark_eV": -5.9, "upper_mark_eV": -2.9}}, "states_at_the_fermi_level_per_eV_per_atom": 0.44, "mean_states_per_eV_per_atom_in_ranges_from_the_fermi_level": {"−1.5 to 0 eV": 0.44, "−0.3 to 0 eV": 0.3, "0 to 0.3 eV": 0.63, "0 to 1.5 eV": 0.61}, "shares_at_the_fermi_level_percent": {"Y 4d": 87, "Ge 4p": 5, "S 3p": 1, "Ge 4s": 1, "the rest": 6}, "states_at_the_fermi_level_per_eV_per_atom_of_its_element": {"Y 4d": 0.69, "Ge 4s": 0.007, "Ge 4p": 0.072, "S 3p": 0.039}}, "structure": {"cell": {"a": 8.603, "c": 6.602}, "sites": [["Y", "4d", "1/3", "2/3", 0], ["Y", "6g", 0.2517, 0, 0.25], ["Ge", "6g", 0.6027, 0, 0.25], ["S", "2b", 0, 0, 0]], "relaxed_in": "r²SCAN", "starting_structure": "a guess, made by putting other elements into a known structure and scaling its cell"}, "ground_state": {"method": "r²SCAN", "program": "our DFT code", "energy_above_hull_meV_per_atom": 21, "magnetic_order": "ferromagnetic", "kind_of_order_is_decided_in_this_method": false}, "notes_on_the_results": {"notes": ["Part of Y 4d lies far down, among the s bands, which pull its lower mark down to −7.5 eV, so that isn't given as a value.", "Within 1.5 eV of the Fermi level the density of states, per eV and atom and averaged over about 0.1 eV, is highest (0.95) at −1.05 eV. Within 1.5 eV of the Fermi level it is lowest (0.085) at −0.55 eV.", "The remaining notes are on the crystal's structure and ground state.", "The magnetic order is undecided, since the lowest states are too close to rank with confidence. DFT often gives a metal weak moments that the real one lacks, so this one's may not be real."]}, "run_times": {"this_property": ["Our DFT code, r²SCAN single point with density of states (18 atoms, 150 k-points, 810-point k-mesh for the density of states, spin-polarised): 2.0 min on 16 vCPUs (Intel Xeon)."]}}